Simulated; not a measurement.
{"film": "amorphous In–Ga–Zn oxide (In:Ga:Zn = 2:1:2)", "defect": "one added O", "series": "Added O atoms in amorphous In–Ga–Zn oxide (In:Ga:Zn = 2:1:2), from site to site", "method": "Plane-wave PAW DFT in our DFT code, at the one k-point (¼, ¼, ¼) and at the film's own fixed lattice. r²SCAN found the structures, with the middle of a smooth cutoff at 330 eV in the searches and then at 540 eV. HSE06, DD-PBE0 and HISS are single points at those structures, at 510 eV. DD-PBE0 has 1/ε∞ = 0.265 of exact exchange, by the film's calculated ε∞, and HISS is a double range-separated hybrid. An even number of electrons was relaxed without spin, and then tested for a lower magnetic state in r²SCAN, but in the hybrids only at a peroxide's saddles with a narrow gap. \"HSE06, relaxed\" is no single point, but has each structure converged again in HSE06. At each charge DFT relaxed starting structures about the site. Where a first round of those gave a form of the wanted sort, with an even number of electrons, a learned potential proposed more. The lowest form of that sort was taken, which needn't be the lowest in the cell. Where hops were searched, it then settled, step by step, into any lower minimum that it reaches with its charge kept, either over less than 0.2 eV or, if that minimum is no hop away, by a way no higher than its lowest hop. The film wasn't annealed about it. At −2 the added O is an oxide ion like the rest, and is taken to be the one that is left over when all O are matched to the perfect film's sites by the least movement. At 0 two O are bonded, as a peroxide. The first starts lay within about 3.5 Å of the chosen O, and were followed wherever they relaxed to. The charge −1, which has one hole within 4.2 Å of the added O, was searched from their forms. A single hole counts as trapped if two atoms have at least 0.45 of its spin in r²SCAN, by Hirshfeld's moments. r²SCAN tends to spread a hole, and to distort the film too little about it. It may find none where a hybrid would, and the hybrids' single points may bind one too weakly. That, or a missed form, would make the correlation energy U too low. So a hole was also relaxed in HSE06 directly, with the metals pushed back from one O near the defect, and the spin set there. It began from r²SCAN's lowest minimum, or from the form with no hole, and r²SCAN's starts may include its result. In \"HSE06, relaxed\", levels and comparisons between sites take the lower of the two forms, unless that hole went over 4.2 Å away. Where it's over 0.1 eV the lower, those comparisons leave out the other methods' values that involve this charge, as a film's means always do. They leave out those values in every method where HSE06's hole didn't stay at the defect, and r²SCAN's lies over 0.2 eV above one that spread or went elsewhere. A hop moves the defect by over 1.5 Å, or changes which anions are bonded to each other. It keeps its charge all the way, and in r²SCAN has a barrier back of at least 0.15 eV. Ways on which the charge leaves for a band weren't aimed at, and don't count. An oxide ion often moves by pushing on the next, so any O within 3 Å of it may make that move. But where the spare's own place moves no more than 1.5 Å, it's called a rearrangement, and isn't ranked among the ion's hops. A peroxide's paths were searched without spin, so a lower one on which its two holes part would be missed. A hop's barrier is r²SCAN's highest saddle over the start, with no zero-point energy or correction for images. Where it has several, those within 0.1 eV of that one were tested too, and some lower ones, as where its prefactor is large. So was every saddle at which a peroxide's bond is over 1.6 Å long, or shared with a third O, as the hybrids raise those. Its rate adds the waiting time over any of them that lengthens the wait by a quarter or more in some method. An untested one may still be the slowest. A rate is along that one way, and counts no time in any minimum but the start. A hop's end may fall further. A single hop may be undone, so these aren't the activation energies of diffusion. Climbing-image nudged elastic bands (NEBs) ran towards the likeliest neighbouring minima. A saddle was sought at each hump, and any that converged was relaxed down both sides, until saddles, or NEBs with no hump, joined the two ends, or a few rounds had run. The lowest hops found are given, with each sort of end in turn. Rates are from harmonic transition-state theory with quantum modes and no thermal expansion, times Skodje and Truhlar's tunnelling factor for a parabolic barrier. A prefactor is one saddle's rate divided by exp(−barrier/kT), so it includes the zero-point energy, which the barrier leaves out. Every method's rate has r²SCAN's prefactor, in which any other mode within 15 cm⁻¹ of zero counts as 15. The modes are the whole cell's, at the lower cutoff. Structures and charges are r²SCAN's. A way that was still unjoined after a few rounds of NEBs was dropped, unless those put it under every joined hop, in which case more were run. In, Ga and Zn count as bonded to O, F or N within 2.65, 2.35 and 2.5 Å, and to Cl within 0.35 more. Two anions are bonded within 2.1 Å, or 2.3 with Cl. A metal's count of O leaves out an added O₂. Its bond to O is broken or made if it passes that length by 0.15 Å on both sides.", "film's_making": "The film is modelled by 7 cubic, periodic and stoichiometric cells of 161 atoms, with no surface and no hydrogen of their own. A learned potential cooled each from a melt, at 10 K/ps from 1,900 to 700 K, at no pressure. 1 more of this film's cells was dropped for beginning to crystallise. r²SCAN relaxed the cells to zero pressure, though a cube keeps a shear stress of about 1 GPa, and aged them: it put a vacancy (neutral, and +2) or a proton at each O, or a hydride beside each metal atom, relaxed, undid that and relaxed again, and kept any form that was over 0.04 eV lower with no O–O or metal–metal bond. A wider search can still find lower ones. A sputtered or ALD film isn't made so, and its structure may differ.", "known_errors": "At 14 sites of seven such defects in two compositions, r²SCAN's search was repeated with about twice the starts and paths. Two, of F and Cl in an O's place, found lower starts and hadn't ended. Of the others' 14 lowest barriers, eight stayed within 0.05 eV, and six fell, by 3 to 23%, so a lower hop is often missed. Converged again in cells four times as large, in r²SCAN at the lower cutoff, 13 barriers moved by 0.06 eV (root mean square; 4% of their mean), and one of them by about 20%. Another, which moves 26 atoms, didn't converge there. At the same structures, 94 r²SCAN barriers, none of them O₂'s, differed in VASP by 0.05 eV (root mean square; 4% of their mean), and the oxide ion's by 9%. Against the RPA at the same structures, 131 barriers of F, Cl, N₂ and the oxide ion differed by 8% in r²SCAN, 4% in HSE06, 5% in DD-PBE0 and 14% in HISS (root mean squares, over their mean of 1.3 eV). But 31 of a peroxide were on average 5% under the RPA's in r²SCAN, and 28% over it in HSE06, 33% in DD-PBE0 and 55% in HISS. These defects' prefactors weren't tested, and nor was the harmonic approximation.", "lab_check": "We know of no measured barrier or rate that is surely this defect's, so these values are unchecked.", "cell": {"atoms": "In28 Ga14 Zn28 O91", "side_Å": 12.62, "film's_density_g/cm³": 6.03}, "site": "cell 3, site 140, an O that was chosen at random, apart from its cell's others", "charges": [{"charge": "−2", "start": {"it_is": "an oxide ion", "its_anions": [{"atom": "O", "its_metals_(and_how_many_O_each_has)": "Ga at 1.88 Å (5 O), Zn at 1.91 Å (5 O), Zn at 2.09 Å (5 O), In at 2.15 Å (5 O)", "Bader_charge_e": -1.31}]}, "other_charges'_lowest_forms,_with_electrons_at_the_conduction_edge": {"0": {"away_Å": 2.8, "over_this_start,_with_that_move_but_no_barrier_eV": {"r²SCAN": 1.1, "HSE06": 1.33, "DD-PBE0": 2.05, "HISS": 2.16, "HSE06, relaxed": 1.4}}, "−1": {"away_Å": 0.2, "over_this_start,_with_that_move_but_no_barrier_eV": {"HSE06, relaxed": 1.36}}}, "search": "22 relaxations at neighbouring places, 23 NEBs and 20 saddles, some of which may be the same", "hops": [{"hop": "the spare oxide ion moves on", "found_by": "the search from cell 3, site 116, which reached this same start", "the_spare's_place_moves,_whichever_O_takes_it,_by_Å": 10.14, "saddles_on_the_way": 4, "film's_change": {"furthest_move": "O by 2.11 Å", "move_over_0.5_Å": "6 O, 2 In and 2 Zn", "bonds_broken": "4 In–O, 1 Ga–O and 6 Zn–O", "bonds_made": "7 In–O and 5 Zn–O"}, "saddle": {"its_unstable_mode_moves_most": "O", "moving_O's_metals": "Ga at 1.96 Å (5 O), In at 2.10 Å (6 O), In at 2.24 Å (6 O)", "atoms_within_3.5_Å_of_the_moving_O_xyz": "O 0.00 0.00 0.00; Ga 0.32 0.68 -1.81; In -2.07 -0.33 -0.06; In 1.88 -1.12 0.49; O 1.15 2.17 -0.92; O 0.63 -1.10 -2.32; Zn 0.10 2.56 0.72; O 1.21 -0.50 2.38; Zn -0.30 -2.49 -1.07; O -1.55 0.81 -2.14; O 0.52 -2.72 0.85; O -2.23 -1.00 1.93; In -0.46 -1.82 2.60; O -2.70 1.74 0.41; Zn 2.68 2.06 0.22; O -2.08 -2.71 -0.30", "imaginary_wavenumber_cm⁻¹": 89}, "end": {"it_is": "an oxide ion", "its_anions": [{"atom": "O", "its_metals_(and_how_many_O_each_has)": "Zn at 1.95 Å (5 O), In at 2.12 Å (6 O), In at 2.21 Å (6 O), In at 2.50 Å (7 O)", "Bader_charge_e": -1.26}]}, "end_over_the_start_eV": {"r²SCAN": 0.51, "HSE06": 0.52, "DD-PBE0": 0.52, "HISS": 0.5, "HSE06, relaxed": 0.5}, "barrier_eV": {"r²SCAN": 0.74, "HSE06": 0.79, "DD-PBE0": 0.8, "HISS": 0.86, "HSE06, relaxed": 0.83}, "barrier's_range_across_methods": {"eV": 0.12, "percent_of_their_mean": 15}, "zero-point_change_eV": -0.02, "rates": {"100 °C": {"prefactor_THz": 3.3, "log10_of_the_rate_per_second": {"r²SCAN": 2.6, "HSE06": 1.8, "DD-PBE0": 1.6, "HISS": 0.9, "HSE06, relaxed": 1.3}, "range_in_decades": 1.6}, "250 °C": {"prefactor_THz": 3.2, "log10_of_the_rate_per_second": {"r²SCAN": 5.4, "HSE06": 4.8, "DD-PBE0": 4.8, "HISS": 4.2, "HSE06, relaxed": 4.5}, "range_in_decades": 1.2}, "400 °C": {"prefactor_THz": 3.2, "log10_of_the_rate_per_second": {"r²SCAN": 7.0, "HSE06": 6.6, "DD-PBE0": 6.5, "HISS": 6.1, "HSE06, relaxed": 6.3}, "range_in_decades": 0.9}}}, {"hop": "the spare oxide ion moves on", "found_by": "the search from cell 3, site 116, which reached this same start", "the_spare's_place_moves,_whichever_O_takes_it,_by_Å": 2.7, "saddles_on_the_way": 4, "film's_change": {"furthest_move": "O by 1.62 Å", "move_over_0.5_Å": "2 O, 1 In and 2 Zn", "bonds_broken": "2 In–O and 3 Zn–O", "bonds_made": "3 In–O and 2 Zn–O"}, "saddle": {"its_unstable_mode_moves_most": "O", "moving_O's_metals": "Ga at 1.83 Å (5 O), Zn at 1.89 Å (4 O), In at 2.22 Å (6 O), Zn at 2.39 Å (5 O)", "atoms_within_3.5_Å_of_the_moving_O_xyz": "O 0.00 0.00 0.00; Ga -1.07 1.47 -0.24; Zn 0.72 -1.55 -0.79; In 0.66 -0.26 2.10; Zn -1.68 -1.47 0.85; O -1.98 0.50 1.29; O 2.04 -1.28 0.72; O -0.23 2.26 -1.81; O -0.81 -2.77 -0.26; O -0.36 2.77 1.00; O 2.61 1.16 -1.20; O -0.69 -1.81 2.67; O 2.15 1.19 2.42; In 3.38 0.41 0.64; O -2.81 1.87 -0.82", "imaginary_wavenumber_cm⁻¹": 60}, "end": {"it_is": "an oxide ion", "its_anions": [{"atom": "O", "its_metals_(and_how_many_O_each_has)": "Zn at 1.92 Å (4 O), In at 1.99 Å (5 O), Ga at 1.99 Å (5 O), In at 2.62 Å (7 O)", "Bader_charge_e": -1.28}]}, "end_over_the_start_eV": {"r²SCAN": 0.63, "HSE06": 0.67, "DD-PBE0": 0.68, "HISS": 0.7, "HSE06, relaxed": 0.66}, "barrier_eV": {"r²SCAN": 0.78, "HSE06": 0.83, "DD-PBE0": 0.84, "HISS": 0.95, "HSE06, relaxed": 0.83}, "barrier's_range_across_methods": {"eV": 0.17, "percent_of_their_mean": 20}, "zero-point_change_eV": -0.04, "other_saddles_that_slow_it": [{"over_r²SCAN's_highest_eV": {"r²SCAN": -0.04, "HSE06": -0.03, "DD-PBE0": -0.04, "HISS": -0.09}, "imaginary_wavenumber_cm⁻¹": 89, "zero-point_change_eV": -0.02, "prefactor_THz": {"100 °C": 3.3, "250 °C": 3.2, "400 °C": 3.2}}], "rates": {"100 °C": {"prefactor_THz": 4.7, "log10_of_the_rate_per_second": {"r²SCAN": 2.0, "HSE06": 1.3, "DD-PBE0": 1.1, "HISS": -0.2, "HSE06, relaxed": 1.3}, "range_in_decades": 2.2}, "250 °C": {"prefactor_THz": 4.1, "log10_of_the_rate_per_second": {"r²SCAN": 4.9, "HSE06": 4.4, "DD-PBE0": 4.3, "HISS": 3.4, "HSE06, relaxed": 4.4}, "range_in_decades": 1.5}, "400 °C": {"prefactor_THz": 3.9, "log10_of_the_rate_per_second": {"r²SCAN": 6.6, "HSE06": 6.2, "DD-PBE0": 6.1, "HISS": 5.4, "HSE06, relaxed": 6.1}, "range_in_decades": 1.2}}, "notes": ["Its rates count the other saddle given too, while the barrier and the prefactor beside them are those of r²SCAN's highest alone. A height over it is from single points at both saddles, as the search left them, with spin tested only at a narrow gap. Relaxed HSE06 takes HSE06's."]}, {"hop": "the spare oxide ion moves on", "the_spare's_place_moves,_whichever_O_takes_it,_by_Å": 7.49, "saddles_on_the_way": 1, "film's_change": {"furthest_move": "O by 1.79 Å", "move_over_0.5_Å": "5 O and 2 Zn", "bonds_broken": "1 In–O and 2 Zn–O", "bonds_made": "2 In–O and 3 Zn–O"}, "saddle": {"its_unstable_mode_moves_most": "O", "moving_O's_metals": "Zn at 1.85 Å (4 O), In at 2.07 Å (5 O), In at 2.10 Å (6 O)", "atoms_within_3.5_Å_of_the_moving_O_xyz": "O 0.00 0.00 0.00; Zn -1.00 -0.75 1.37; In 1.03 1.57 -0.88; In -0.51 -1.36 -1.52; O 1.36 -0.10 -2.05; O -0.57 -2.56 0.52; O -2.60 0.46 1.04; O 0.20 2.92 0.43; In 2.87 -0.82 -0.72; O -2.17 -0.26 -2.26; O 2.92 1.16 -0.04; O 2.01 0.13 2.73; In -2.13 2.53 1.00", "imaginary_wavenumber_cm⁻¹": 67}, "end": {"it_is": "an oxide ion", "its_anions": [{"atom": "O", "its_metals_(and_how_many_O_each_has)": "Zn at 1.94 Å (4 O), In at 2.09 Å (5 O), In at 2.28 Å (6 O), In at 2.41 Å (7 O)", "Bader_charge_e": -1.29}]}, "end_over_the_start_eV": {"r²SCAN": 0.66, "HSE06": 0.59, "DD-PBE0": 0.58, "HISS": 0.46, "HSE06, relaxed": 0.63}, "barrier_eV": {"r²SCAN": 0.83, "HSE06": 0.73, "DD-PBE0": 0.71, "HISS": 0.55, "HSE06, relaxed": 0.77}, "barrier's_range_across_methods": {"eV": 0.28, "percent_of_their_mean": 39}, "zero-point_change_eV": 0.07, "rates": {"100 °C": {"prefactor_THz": 0.023, "log10_of_the_rate_per_second": {"r²SCAN": -0.8, "HSE06": 0.5, "DD-PBE0": 0.7, "HISS": 3.0, "HSE06, relaxed": 0.0}, "range_in_decades": 3.8}, "250 °C": {"prefactor_THz": 0.032, "log10_of_the_rate_per_second": {"r²SCAN": 2.5, "HSE06": 3.5, "DD-PBE0": 3.6, "HISS": 5.2, "HSE06, relaxed": 3.1}, "range_in_decades": 2.7}, "400 °C": {"prefactor_THz": 0.037, "log10_of_the_rate_per_second": {"r²SCAN": 4.4, "HSE06": 5.1, "DD-PBE0": 5.2, "HISS": 6.5, "HSE06, relaxed": 4.8}, "range_in_decades": 2.1}}}, {"hop": "the spare oxide ion moves on", "the_spare's_place_moves,_whichever_O_takes_it,_by_Å": 2.7, "saddles_on_the_way": 2, "film's_change": {"furthest_move": "O by 1.63 Å", "move_over_0.5_Å": "2 O, 1 In and 2 Zn", "bonds_broken": "2 In–O and 3 Zn–O", "bonds_made": "3 In–O and 2 Zn–O"}, "saddle": {"its_unstable_mode_moves_most": "O", "moving_O's_metals": "Ga at 1.80 Å (5 O), Zn at 1.85 Å (4 O)", "atoms_within_3.5_Å_of_the_moving_O_xyz": "O 0.00 0.00 0.00; Ga -1.28 1.22 0.32; Zn 0.33 -1.80 -0.20; O -1.90 -0.13 1.67; O 1.60 -1.50 1.39; O -0.57 2.22 -1.24; In 0.17 -0.40 2.62; Zn -0.83 0.74 -2.47; O 2.48 1.09 -0.57; O -0.62 2.52 1.57; Zn 1.33 2.55 -1.13; In 3.02 0.15 1.25; Zn -1.98 -2.10 1.59; O -0.98 -3.14 0.40; O 0.28 -2.72 -1.97; O -2.21 -0.70 -2.57; O -3.12 1.53 -0.02", "imaginary_wavenumber_cm⁻¹": 168}, "end": {"it_is": "an oxide ion", "its_anions": [{"atom": "O", "its_metals_(and_how_many_O_each_has)": "Zn at 1.92 Å (4 O), Ga at 1.98 Å (5 O), In at 1.98 Å (5 O), In at 2.64 Å (7 O)", "Bader_charge_e": -1.28}]}, "end_over_the_start_eV": {"r²SCAN": 0.63, "HSE06": 0.66, "DD-PBE0": 0.66, "HISS": 0.67, "HSE06, relaxed": 0.66}, "barrier_eV": {"r²SCAN": 0.83, "HSE06": 0.95, "DD-PBE0": 0.97, "HISS": 1.08, "HSE06, relaxed": 0.97}, "barrier's_range_across_methods": {"eV": 0.25, "percent_of_their_mean": 26}, "zero-point_change_eV": -0.03, "rates": {"100 °C": {"prefactor_THz": 24.0, "log10_of_the_rate_per_second": {"r²SCAN": 2.1, "HSE06": 0.6, "DD-PBE0": 0.3, "HISS": -1.2, "HSE06, relaxed": 0.3}, "range_in_decades": 3.3}, "250 °C": {"prefactor_THz": 22.0, "log10_of_the_rate_per_second": {"r²SCAN": 5.3, "HSE06": 4.2, "DD-PBE0": 4.0, "HISS": 3.0, "HSE06, relaxed": 4.0}, "range_in_decades": 2.4}, "400 °C": {"prefactor_THz": 21.0, "log10_of_the_rate_per_second": {"r²SCAN": 7.1, "HSE06": 6.2, "DD-PBE0": 6.1, "HISS": 5.3, "HSE06, relaxed": 6.1}, "range_in_decades": 1.8}}}], "barriers_of_the_other_hops_that_were_found,_in_r²SCAN_at_the_lower_cutoff_eV": [1.17, 1.34, 1.7, 1.78]}, {"charge": "0", "start": {"it_is": "a peroxide ion", "bonds": ["O–O at 1.463 Å"], "its_anions": [{"atom": "O", "its_metals_(and_how_many_O_each_has)": "Ga at 1.86 Å (5 O), Zn at 2.00 Å (5 O)", "Bader_charge_e": -0.73}, {"atom": "O", "its_metals_(and_how_many_O_each_has)": "Zn at 2.16 Å (5 O), In at 2.19 Å (6 O)", "Bader_charge_e": -0.69}]}, "other_charges'_lowest_forms,_with_electrons_at_the_conduction_edge": {"−1": {"away_Å": 2.7, "over_this_start,_with_that_move_but_no_barrier_eV": {"HSE06, relaxed": -0.04}}, "−2": {"away_Å": 2.8, "over_this_start,_with_that_move_but_no_barrier_eV": {"r²SCAN": -1.1, "HSE06": -1.33, "DD-PBE0": -2.05, "HISS": -2.16, "HSE06, relaxed": -1.4}}}, "search": "36 relaxations at neighbouring places, 14 NEBs and 20 saddles, some of which may be the same", "hops": [{"hop": "the O–O bond passes to another pair of O", "saddles_on_the_way": 2, "film's_change": {"furthest_move": "O by 4.06 Å", "move_over_0.5_Å": "3 O", "bonds_broken": "1 In–O and 3 Zn–O", "bonds_made": "2 In–O and 3 Zn–O"}, "saddle": {"its_unstable_mode_moves_most": "O", "bonds": ["O–O at 1.978 Å", "O–O at 1.918 Å"], "its_anions": [{"atom": "O", "its_metals_(and_how_many_O_each_has)": "Zn at 1.99 Å (5 O), Zn at 1.99 Å (4 O), Zn at 2.00 Å (4 O)", "Bader_charge_e": -1.03}, {"atom": "O", "its_metals_(and_how_many_O_each_has)": "Ga at 1.89 Å (5 O), Zn at 2.11 Å (6 O), In at 2.18 Å (6 O)", "Bader_charge_e": -1.05}, {"atom": "O", "its_metals_(and_how_many_O_each_has)": "Zn at 2.22 Å (5 O), Zn at 2.23 Å (5 O), Zn at 2.46 Å (6 O)", "Bader_charge_e": -0.69}], "moving_O's_metals": "Zn at 2.22 Å (5 O), Zn at 2.23 Å (5 O), Zn at 2.46 Å (6 O)", "atoms_within_3.5_Å_of_the_moving_O_xyz": "O 0.00 0.00 0.00; O 1.15 0.72 1.35; O -0.85 -0.15 -1.78; Zn 0.26 -1.74 -1.35; Zn -0.58 -1.58 1.46; Ga 2.42 0.01 0.14; Zn 0.12 2.39 0.58; Zn -2.42 0.43 -0.68; O -1.83 1.77 0.66; Zn 0.65 1.00 -2.39; O 1.96 -1.79 -0.27; O -0.70 -2.86 -0.09; O 2.46 0.37 -1.79; O 0.45 2.73 -1.47; O -1.87 -0.61 2.69; Ga -2.29 1.14 2.32", "imaginary_wavenumber_cm⁻¹": 299}, "end": {"it_is": "a peroxide ion", "bonds": ["O–O at 1.478 Å"], "its_anions": [{"atom": "O", "its_metals_(and_how_many_O_each_has)": "Zn at 1.99 Å (4 O), Zn at 2.11 Å (5 O)", "Bader_charge_e": -0.66}, {"atom": "O", "its_metals_(and_how_many_O_each_has)": "Zn at 1.93 Å (4 O), Zn at 1.99 Å (4 O), In at 2.44 Å (6 O)", "Bader_charge_e": -0.76}]}, "end_over_the_start_eV": {"r²SCAN": 0.07, "HSE06": 0.13, "DD-PBE0": 0.13, "HISS": 0.17, "HSE06, relaxed": 0.12}, "barrier_eV": {"r²SCAN": 1.21, "HSE06": 1.64, "DD-PBE0": 1.69, "HISS": 2.1, "HSE06, relaxed": 1.62}, "barrier's_range_across_methods": {"eV": 0.89, "percent_of_their_mean": 54}, "zero-point_change_eV": -0.09, "rates": {"100 °C": {"prefactor_THz": 370.0, "log10_of_the_rate_per_second": {"r²SCAN": -1.7, "HSE06": -7.5, "DD-PBE0": -8.3, "HISS": -13.8, "HSE06, relaxed": -7.3}, "range_in_decades": 12.1}, "250 °C": {"prefactor_THz": 240.0, "log10_of_the_rate_per_second": {"r²SCAN": 2.8, "HSE06": -1.4, "DD-PBE0": -1.9, "HISS": -5.8, "HSE06, relaxed": -1.2}, "range_in_decades": 8.6}, "400 °C": {"prefactor_THz": 200.0, "log10_of_the_rate_per_second": {"r²SCAN": 5.3, "HSE06": 2.1, "DD-PBE0": 1.6, "HISS": -1.4, "HSE06, relaxed": 2.2}, "range_in_decades": 6.7}}}], "barriers_of_the_other_hops_that_were_found,_in_r²SCAN_at_the_lower_cutoff_eV": [1.42, 1.49, 1.69, 1.7, 1.73, 1.92, 2.01], "notes": ["In r²SCAN, HSE06, DD-PBE0, HISS and relaxed HSE06, another charge's lowest form lies under the top of every hop that was found, so it may sooner change its charge in a film that has free electrons. Doing so in place may take more."]}], "note_on_the_runs": "A run of rough relaxations has up to four, with the time of all and the steps of the longest.", "run_times": ["rough r²SCAN relaxations of a search, in our DFT code, 34 runs (162 atoms): 266 to 2,056 s each on 4 vCPUs (AMD EPYC, AMD EPYC 9755, Intel Xeon).", "rough r²SCAN bands, with their saddles and descents, in our DFT code, 109 runs (162 atoms): 168 to 6,620 s each on 4 vCPUs (AMD EPYC, AMD EPYC 9755, Intel Xeon).", "r²SCAN saddle search and single point, in our DFT code, 5 runs (162 atoms): 320 to 992 s each on 8 vCPUs (AMD EPYC, Intel Xeon).", "single points in HSE06, DD-PBE0, HISS, with the search for lower states, in our DFT code, 10 runs (162 atoms): 37 to 55 s each on one H100.", "HSE06 saddle search and single point, in our DFT code, 5 runs (162 atoms): 26 to 50 s each on one H100.", "r²SCAN relaxation and single point, in our DFT code, 5 runs (162 atoms): 260 to 684 s each on 8 vCPUs (AMD EPYC 9755, Intel Xeon).", "HSE06 relaxation and single point, in our DFT code, 5 runs (162 atoms): 21 to 32 s each on one H100.", "the whole cell's rough r²SCAN force constants, by finite differences, in our DFT code, 8 runs (162 atoms): 158 to 192 s each on one H100.", "single points in r²SCAN, HSE06, DD-PBE0, HISS, with the search for lower states, in our DFT code, 2 runs (162 atoms): 38 s each on one H100."]}